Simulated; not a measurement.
{"property": "local vibrational modes of a defect", "host": "α-quartz SiO₂", "formula": "SiO2", "defect": "Sn on a site of Si paired with an interstitial O", "symbol": "Sn_Si–O_i", "charge": "+2", "space_group_of_the_host": "P3_221", "series": ["Local modes of an interstitial O paired with another defect, in α-quartz SiO₂", "Local modes of Sn_Si–O_i in α-quartz SiO₂, by charge", "Local modes of Sn_Si–O_i(+2) across hosts"], "method": "Every value is calculated by DFT, and not measured, in the plane-wave PAW program VASP 6.6.1, and is in the meta-GGA r²SCAN unless it's under another method's name. The cell has 72 sites, on the lattice of r²SCAN in our DFT code, with one mean-value k-point, a cutoff of 500 eV and the PAW files O_GW_new, Si and Sn_d. Its charge has a uniform background, and its forces no correction for that. Each run began with a rough one in PBEsol, from neutral atoms, whose mismatch in charge can set off a BRMIX warning there. The form and spin that it starts from were the lowest at this charge in HSE06, in a search of many sites, shapes and spins in our DFT code, on an earlier build, in which this charge is stable for some Fermi levels. That leaves out states whose carrier spreads into the host's bands. Such a search misses a lower form in about 4% of cases. r²SCAN relaxed that start, and moved the light atom (O#1) by ±0.02 Å along three axes. The other force constants began as the perfect supercell's in r²SCAN, with guessed springs for new bonds. Those that a local mode needs were then calculated, by further moves along it, until at least 95% of it lay along calculated moves. That analysis is by our own code. To compare methods, the screened hybrid HSE06 and the GGAs PBEsol and RPBE were each set to relax the defect in that cell, and to move it there along the highest of those modes, up to three (only the highest of a degenerate set), allowing for a small change in their shape. All keep that one lattice. Each method's own would change its values. There is no dispersion term, spin–orbit coupling, temperature or zero-point expansion of the lattice.", "lab_check": "For modes of heavier atoms, r²SCAN passed a check against 45 measured lines in semiconductors, with none in an oxide. It found no mode for one. Its harmonic values of the rest were 2.0% off on average and 9% at worst, and its changes between defects in one host were 8% off, with the right sign in 269 of the 270 that were over 3%. HSE06 was about 2% off, and PBEsol and RPBE 3 to 4% too low. Over both H and heavier atoms, 45 isotope shifts were 4.6% off. Most of the measured lines were read in abstracts, reviews and tables, and no mode in a gap of the host's bands was among them.", "known_error": "In 95 defects in oxides, nitrides and other crystals with wide gaps, a cell of about twice this size changed local modes by 0.5% on average and 2.6% at most, but for one that relaxed otherwise. A 2×2×2 k-mesh changed those of about 120 defects by 0.2% on average and 3% at most. Harder PAW files at 950 eV changed 115 defects' modes by 0.5% on average and 7% at most. Moving every atom changed three defects' by at most 0.2%. A mode near a band's edge can count as local in one cell and not in another, and one can be missed if it's weakly localised, above all in a gap, or if it lies mostly on a displaced neighbour. Under 1,000 cm⁻¹ HSE06's values, which come from its forces, are now and then rough. ", "definitions": "A local mode here lies outside the perfect crystal's phonon bands (over 1% above their top, or in a gap and 2.5% clear of them), and has at least 30% of its kinetic energy on the light atoms and their neighbours. The defect's other atoms may have modes of their own, which are given apart, and only where they were calculated and lie over 2% above the bands. The point group is that of the atoms within about 3 Å of the defect, to 0.05 Å. Modes that it makes degenerate are given as one, at their mean, since the cell's shape and its k-points can split them, and can lower the point group too. Wavenumbers are harmonic unless they're called anharmonic, and are for each element's commonest isotope. Whether a mode shows in infrared absorption or Raman scattering isn't calculated. A light atom's force constants and own wavenumbers are with every other atom held, along its three principal axes, and aren't lines of a spectrum. Its quartiles are those of the wavenumbers among which its kinetic energy along that axis is shared once all atoms move. Inside the host's bands these are rough, since they rest mostly on the perfect crystal's force constants, and are no sharp lines. A small v is a vacancy.", "notes": ["In the search this charge was not stable in r²SCAN, so it may not occur in equilibrium."], "structure_in_r²SCAN": {"shape": "One O lies between the sites, with 1 O at 1.22 Å. One Sn lies between the sites, with 4 O at 1.89 to 2.13 Å. A 4-fold site of Si is empty, 1.89 Å from the O and 1.50 Å from the Sn. Those two atoms are 3.29 Å apart.", "point_group": "C1", "atoms_Å": {"O#1": "0.000 0.000 0.000", "O#2": "-0.710 -0.946 0.317", "Sn#3": "-2.737 0.195 -1.808"}, "largest_force_left_eV/Å": 0.008}, "electrons_in_r²SCAN": {"net_spin_μB": 2, "moments_in_the_atoms'_spheres_μB": {"O#1": 1.03, "O#2": 0.6}, "least_gap_within_one_spin_at_the_k_point_eV": 1.17, "energies_of_other_net_spins_above_it_unrelaxed_eV": {"0 μB, with every electron paired (opposed spins weren't tried, and may lie lower)": 1.08, "4 μB": 4.44}}, "top_of_the_host's_phonon_bands_in_r²SCAN": "1226 cm⁻¹, from the force constants of a perfect cell of 144 sites. Those lack the long-range field of the longest longitudinal optical waves, which may lie higher, or in a gap. Without that field a gap among the optical bands can also close, and a mode in it then isn't listed.", "local_modes": [{"r²SCAN_wavenumber_cm⁻¹": 1465, "degeneracy": 1, "lies": "20% above the host's phonon bands", "motion": "It mainly stretches O#2–O#1.", "shares_of_its_kinetic_energy": {"O#1": 0.5, "O#2": 0.49}, "moves_for_a_longest_of_1": {"O#1": "0.57 0.78 -0.25", "O#2": "-0.55 -0.78 0.26"}, "changes_of_bonds_with_those_moves": {"O#1–O#2": 1.99}, "direction_of_O#1's_move": "75° from the c axis", "isotopes_in_r²SCAN": [{"change": "¹⁸O in place of ¹⁶O at O#1", "wavenumber_cm⁻¹": 1424, "shift_cm⁻¹": -41.1}, {"change": "¹⁸O in place of ¹⁶O at O#2", "wavenumber_cm⁻¹": 1425, "shift_cm⁻¹": -40.3}], "by_method_cm⁻¹": {"r²SCAN": 1465, "HSE06": 1642, "PBEsol": 1402, "RPBE": 1361}, "methods'_range_as_%_of_their_mean": 19.1}], "light_atoms_in_r²SCAN": [{"atom": "O#1", "neighbours_Å": {"O#2": 1.225}, "principal_axes": [{"axis": "-0.57 -0.78 0.25", "force_constant_eV/Å²": 65.0, "own_wavenumber_cm⁻¹": 1051, "quartiles_cm⁻¹": [180, 1170, 1470]}, {"axis": "-0.76 0.37 -0.54", "force_constant_eV/Å²": 2.75, "own_wavenumber_cm⁻¹": 216, "quartiles_cm⁻¹": [180, 210, 230]}, {"axis": "-0.32 0.50 0.81", "force_constant_eV/Å²": 0.56, "own_wavenumber_cm⁻¹": 97, "quartiles_cm⁻¹": [50, 90, 100]}]}], "bonds_by_method_Å": {"O#1–O#2": {"r²SCAN": 1.225, "HSE06": 1.201, "PBEsol": 1.238, "RPBE": 1.247}}, "host_crystal": {"primitive_cell_Å": ["4.9192 0.0000 0.0000", "-2.4596 4.2602 0.0000", "0.0000 0.0000 5.4160"], "supercell_matrices": {"72 sites": [[-1, -2, -1], [1, 2, -1], [2, 0, -1]]}}, "run_times": ["r²SCAN relaxation, force constants and local modes, in VASP, in the small cell (73 atoms): 3,762 s on 16 vCPUs (AMD EPYC).", "HSE06 relaxation and displacements, in VASP, in the small cell (73 atoms): 3,191 s on 32 vCPUs (AMD EPYC).", "PBEsol relaxation and displacements, in VASP, in the small cell (73 atoms): 548 s on 16 vCPUs (AMD EPYC).", "RPBE relaxation and displacements, in VASP, in the small cell (73 atoms): 978 s on 16 vCPUs (AMD EPYC).", "r²SCAN single point at another spin, in VASP, in the small cell, 2 runs (73 atoms): 90 to 232 s each on 16 vCPUs (AMD EPYC)."]}